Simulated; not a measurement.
{"series": "Wet etching by two HF, with 3 further water molecules: Ge(GeH₃)–GeH₃, with H or OH on the centre", "what_changes": "the number of OH groups on the centre", "about": "These values are gathered from the members' own records, and the series may have further members that aren't given here. A pair of members is compared in the methods that have both. The methods disagree on it if two put it in opposite orders, each by more than any stated margin, and it's otherwise too close to tell if one is within that margin. Signs are counted likewise. A percentage is null where the mean size is within the margin. Agreement between methods doesn't show that they're right.", "quantities": [{"quantity": "the free-energy barrier at 25 °C, in kJ/mol, as the largest rise from the separate reactants, their complex or an intermediate", "methods_and_checks": ["Each cluster is a free molecule, whose name gives the bond that breaks after a dash, or as atoms 1 and 2 of its SMILES, and one step's rate isn't a film's etch rate. The functionals' values are def2-TZVPD single points by PySCF 2.15.1, in SMD water unless another continuum is named, on B3LYP-D4's structures, which a learned potential proposed, and with B3LYP-D4's vibrations. Any CCSD(T) is Psi4 1.11's DLPNO, with MP2's correction to the basis limit and ωB97M-V's solvation. The separate reactants are the cluster alone, and the etchant with its waters, each at 1 mol/L but for water, which is pure. Every method's barrier is along the path whose top is the lowest found by ωB97M-V, though it may start from a minimum beside that path, and every method's highest free energy is on that same path, which needn't be the lowest by the other methods. These calculations missed their check against measurements. ωB97M-V's barriers are 13 kJ/mol (17%) off on average for molecules in water, and order 49 of 53 clearly different pairs rightly, but its differences are about as far off as the measured ones are large. Against films' etch rates it's 27 kJ/mol (30%) off for Si, Ge and their compounds, and 44 (54%) too low for metals' oxides. It orders only 24 of 35 clear pairs of films rightly, and wrongly makes nitride faster than silica in dilute HF, and Ge slower than Si in H₂O₂.", "The etchant's parts start together, and the cost of bringing them together from a dilute bath is left out."], "members": [{"member": "GeH₂(GeH₃)–GeH₃", "note": "Direct. Its zero leaves out the coming together of HF and HF from a dilute bath, whose free energy is +4 kJ/mol by ωB97M-V at 1 mol/L, from three waters round each.", "ωB97M-V": 163.2, "PBE0-D3(BJ)": 166.8, "r²SCAN-D4": 158.9, "LC-ωPBE-D3(BJ)": 175.0, "ωB97M-V in C-PCM": 179.9}, {"member": "Ge(GeH₃)(OH)₂–GeH₃", "note": "Associative. Its zero leaves out the coming together of HF and HF from a dilute bath, whose free energy is +4 kJ/mol by ωB97M-V at 1 mol/L, from three waters round each. Its record lists a doubt.", "ωB97M-V": 144.4, "PBE0-D3(BJ)": 144.9, "r²SCAN-D4": 135.0, "LC-ωPBE-D3(BJ)": 163.7, "ωB97M-V in C-PCM": 152.2}], "agreement": {"margin": 4.0, "all methods": {"on_each_member's_sign": {"agree": 2, "disagree": 0}, "on_each_pair's_order": {"agree": 1, "disagree": 0}}, "PBE0-D3(BJ) against ωB97M-V": {"on_each_member's_sign": {"agree": 2, "disagree": 0}, "on_each_pair's_order": {"agree": 1, "disagree": 0}, "mean_difference": 2.05, "mean_absolute_difference_as_percent_of_the_mean_size": 1.3, "mean_absolute_difference_in_changes_between_members_as_percent_of_their_mean_size": 16.5}, "r²SCAN-D4 against ωB97M-V": {"on_each_member's_sign": {"agree": 2, "disagree": 0}, "on_each_pair's_order": {"agree": 1, "disagree": 0}, "mean_difference": -6.85, "mean_absolute_difference_as_percent_of_the_mean_size": 4.5, "mean_absolute_difference_in_changes_between_members_as_percent_of_their_mean_size": 27.1}, "LC-ωPBE-D3(BJ) against ωB97M-V": {"on_each_member's_sign": {"agree": 2, "disagree": 0}, "on_each_pair's_order": {"agree": 1, "disagree": 0}, "mean_difference": 15.5, "mean_absolute_difference_as_percent_of_the_mean_size": 10.1, "mean_absolute_difference_in_changes_between_members_as_percent_of_their_mean_size": 39.9}, "ωB97M-V in C-PCM against ωB97M-V": {"on_each_member's_sign": {"agree": 2, "disagree": 0}, "on_each_pair's_order": {"agree": 1, "disagree": 0}, "mean_difference": 12.2, "mean_absolute_difference_as_percent_of_the_mean_size": 8.0, "mean_absolute_difference_in_changes_between_members_as_percent_of_their_mean_size": 47.3}}}, {"quantity": "the path's highest free energy above the separate reactants at 25 °C, in kJ/mol", "methods_and_checks": ["Each cluster is a free molecule, whose name gives the bond that breaks after a dash, or as atoms 1 and 2 of its SMILES, and one step's rate isn't a film's etch rate. The functionals' values are def2-TZVPD single points by PySCF 2.15.1, in SMD water unless another continuum is named, on B3LYP-D4's structures, which a learned potential proposed, and with B3LYP-D4's vibrations. Any CCSD(T) is Psi4 1.11's DLPNO, with MP2's correction to the basis limit and ωB97M-V's solvation. The separate reactants are the cluster alone, and the etchant with its waters, each at 1 mol/L but for water, which is pure. Every method's barrier is along the path whose top is the lowest found by ωB97M-V, though it may start from a minimum beside that path, and every method's highest free energy is on that same path, which needn't be the lowest by the other methods. These calculations missed their check against measurements. ωB97M-V's barriers are 13 kJ/mol (17%) off on average for molecules in water, and order 49 of 53 clearly different pairs rightly, but its differences are about as far off as the measured ones are large. Against films' etch rates it's 27 kJ/mol (30%) off for Si, Ge and their compounds, and 44 (54%) too low for metals' oxides. It orders only 24 of 35 clear pairs of films rightly, and wrongly makes nitride faster than silica in dilute HF, and Ge slower than Si in H₂O₂.", "The etchant's parts start together, and the cost of bringing them together from a dilute bath is left out."], "members": [{"member": "GeH₂(GeH₃)–GeH₃", "ωB97M-V": 163.2, "PBE0-D3(BJ)": 166.8, "r²SCAN-D4": 158.9, "LC-ωPBE-D3(BJ)": 175.0, "ωB97M-V in C-PCM": 179.9}, {"member": "Ge(GeH₃)(OH)₂–GeH₃", "ωB97M-V": 144.4, "PBE0-D3(BJ)": 144.9, "r²SCAN-D4": 135.0, "LC-ωPBE-D3(BJ)": 163.7, "ωB97M-V in C-PCM": 152.2}], "agreement": {"margin": 4.0, "all methods": {"on_each_member's_sign": {"agree": 2, "disagree": 0}, "on_each_pair's_order": {"agree": 1, "disagree": 0}}, "PBE0-D3(BJ) against ωB97M-V": {"on_each_member's_sign": {"agree": 2, "disagree": 0}, "on_each_pair's_order": {"agree": 1, "disagree": 0}, "mean_difference": 2.05, "mean_absolute_difference_as_percent_of_the_mean_size": 1.3, "mean_absolute_difference_in_changes_between_members_as_percent_of_their_mean_size": 16.5}, "r²SCAN-D4 against ωB97M-V": {"on_each_member's_sign": {"agree": 2, "disagree": 0}, "on_each_pair's_order": {"agree": 1, "disagree": 0}, "mean_difference": -6.85, "mean_absolute_difference_as_percent_of_the_mean_size": 4.5, "mean_absolute_difference_in_changes_between_members_as_percent_of_their_mean_size": 27.1}, "LC-ωPBE-D3(BJ) against ωB97M-V": {"on_each_member's_sign": {"agree": 2, "disagree": 0}, "on_each_pair's_order": {"agree": 1, "disagree": 0}, "mean_difference": 15.5, "mean_absolute_difference_as_percent_of_the_mean_size": 10.1, "mean_absolute_difference_in_changes_between_members_as_percent_of_their_mean_size": 39.9}, "ωB97M-V in C-PCM against ωB97M-V": {"on_each_member's_sign": {"agree": 2, "disagree": 0}, "on_each_pair's_order": {"agree": 1, "disagree": 0}, "mean_difference": 12.2, "mean_absolute_difference_as_percent_of_the_mean_size": 8.0, "mean_absolute_difference_in_changes_between_members_as_percent_of_their_mean_size": 47.3}}}]}